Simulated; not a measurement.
{"material": "I-4 ZnGa₂Se₄(100) on P4₃2₁2 ZnP₂(001)", "family": "junctions of semiconductors and insulators", "design": {"substrate": "ZnP2", "film": "ZnGa2Se4", "fit": 1}, "method": "One abrupt interface between two stoichiometric slabs in vacuum, at 0 K, with the film strained to the substrate. Indices are on the axes of each space group's standard setting. Each crystal was relaxed beforehand in r²SCAN+rVV10 in VASP. The learned potential PET-MAD ranked its faces and endings, and with D3 chose the arrangement, and but for magnetic metals and some other magnets set the film's thinning and inner displacements and each slab's far face, which DFT holds as they are. r²SCAN+rVV10 in our DFT code (PAW, 480 eV, dipole correction) relaxed up to 6 Å on each side of the interface, and the same atoms of each slab alone, for up to three pairs of endings. The values are those of the pair with the highest work of separation less the cost of its two cuts, which is the potential's less what the bare slabs gain in DFT. Band edges are those of the unstrained bulk crystals in HSE06, plus any spin–orbit shift from r²SCAN in VASP, lined up by the atoms' potentials in each slab's middle, and followed to the interface along any field there.", "check_against_measurements": {"summary": "The valence offsets were compared with published measurements on 103 pairs, whatever face was measured, and the conduction offsets on 40, many of them derived from measured gaps. They were 0.91 and 0.93 eV off (root mean square). Half of the valence offsets were within 0.38 eV, but 19 missed by over 1 eV, and the worst by 3.9 eV. Sorted afterwards, those with a face that is said to be made neutral by a partly filled plane, or with a warning of a field, did no better than predicting no change, and those with a gap of over 6 eV were about 1.2 eV off. The work and the dipole are unchecked. About a fifth of the library was added after this comparison: most of its magnets, ordered alloys and semimetals, every crystal of over 24 atoms, and those with Pr, Nd or a noble gas.", "properties": {"valence offset": {"bar": "missed, with a mean error in a change of 0.92 eV, against a bar of 0.35 and 1.76 for predicting no change", "least_change_taken_as_resolved": "0.95 eV"}, "conduction offset": {"bar": "missed, with a mean error in a change of 0.70 eV, against a bar of 0.35 and 1.42 for predicting no change", "least_change_taken_as_resolved": "0.95 eV"}}}, "known_limit": "Our DFT code often warns that a k-mesh, which is shifted off Γ, lacks the crystal's symmetry. For 107 bulk crystals with that warning, the HSE06 gaps were within 0.1 eV of VASP's. Its effect on the slabs is untested.", "warnings": ["Nothing tests how far the two crystals would react in time, or whether this interface could be grown. Other faces, endings or oxygen contents can give very different values."], "caution": "Some of these results are doubtful; see the notes after them.", "substrate": {"formula": "ZnP2", "space_group": "P4_32_12", "lattice_lengths_A": [5.037, 5.037, 18.366], "face": "(001)", "cells_in_the_ending": 1, "outer_planes_before_relaxing": "ZnP, P₂ at 1.4 Å, ZnP at 2.7 Å", "on_the_relaxed_bare_face": "each element's outermost atom lies at a depth of 0.0 Å for P and 0.4 Å for Zn", "hse06_gap_eV": 2.12, "r2scan_rvv10_gap_without_spin_orbit_coupling_eV": 1.59, "spin_orbit_coupling_included": true, "bare_ionisation_energy_eV": 5.39, "bare_electron_affinity_eV": 3.26}, "film": {"formula": "ZnGa2Se4", "space_group": "I-4", "lattice_lengths_A": [5.533, 5.533, 10.876], "face": "(100)", "cells_in_the_ending": 1, "outer_planes_before_relaxing": "Se₂, ZnGa₂ at 1.5 Å, Se₄ at 2.9 Å (the cut goes through a plane of Se₄, and leaves it partly filled, with Se₂)", "on_the_relaxed_bare_face": "each element's outermost atom lies at a depth of 0.0 Å for Se, 1.3 Å for Ga and 1.8 Å for Zn", "note": "The lattice lengths are the unstrained crystal's, and the bare levels the strained film's.", "hse06_gap_eV": 2.43, "r2scan_rvv10_gap_without_spin_orbit_coupling_eV": 2.05, "spin_orbit_coupling_included": true, "bare_ionisation_energy_eV": 6.77, "bare_electron_affinity_eV": 4.34}, "fit": "2 cells of ZnGa₂Se₄(100) on 5 of ZnP₂(001), with [001] along [120], in 126.8 Å² and 218 atoms; the film is strained by +3.5% and +1.8% in the plane and −2.7% along its normal", "values": {"valence_offset_eV": -0.8, "conduction_offset_eV": -0.5, "work_of_separation_J_per_m2": 0.37, "shortest_distance_across_A": 2.35, "interface_dipole_eV": 0.58, "alignment": "staggered (type II), with the lower conduction edge in ZnGa₂Se₄ and the higher valence edge in ZnP₂"}, "standard_errors": {}, "definitions": {"valence_offset_eV": "The film's valence edge less the substrate's.", "conduction_offset_eV": "The film's conduction edge less the substrate's.", "work_of_separation_J_per_m2": "The energy to part the interface into two relaxed slabs, with the film still strained.", "shortest_distance_across_A": "The shortest distance between an atom of the substrate and one of the film.", "interface_dipole_eV": "How far joining raises the film's levels against the substrate's, from where a common vacuum level puts them."}, "search": ["the learned potential PET-MAD, with D3's dispersion, relaxed 48 placings, and has a work of separation of 0.43 J/m² for this one", "ZnP₂ ends, before relaxing and in one cell of its face, in ZnP, P₂ at 1.4 Å, ZnP at 2.7 Å", "ZnGa₂Se₄ ends, before relaxing and in one cell of its face, in Se₂, ZnGa₂ at 1.5 Å, Se₄ at 2.9 Å (the cut goes through a plane of Se₄, and leaves it partly filled, with Se₂)"], "other_endings": [], "bonding": "shortest distance across 2.35 Å (Se–P, the film's atom first); contacts within 1.17 times their covalent radii and 0.7 Å of both atoms' shortest: Se–P 0.8 per nm² at 2.35 Å, Se–Zn 2.4 per nm² at 2.42–2.49 Å, Zn–P 0.8 per nm² at 2.54 Å, Ga–Zn 0.8 per nm² at 2.54 Å", "structure": {"cell_A": [[5.037, 10.073, 0.0], [-10.073, 5.037, 0.0], [0.0, 0.0, 50.4]], "symbols": "Zn P P P P Zn Zn P P P P Zn Zn P P P P Zn Zn P P P P Zn Zn P P P P Zn Zn P P P P Zn Zn P P P P Zn Zn P P P P Zn Zn P P P P Zn Zn P P P P Zn Zn P P P P Zn Zn P P P P Zn Zn P P P P Zn Zn P P P P Zn Zn P P P P Zn Zn P P P P Zn Zn P P P P Zn Zn P P P P Zn Zn P P P P Zn Zn P P P P Zn Se Se Zn Ga Ga Se Se Se Se Zn Ga Ga Se Se Se Se Zn Ga Ga Se Se Se Se Zn Ga Ga Se Se Se Se Zn Ga Ga Se Se Se Se Zn Ga Ga Se Se Se Se Zn Ga Ga Se Se Se Se Zn Ga Ga Se Se Se Se Zn Ga Ga Se Se Se Se Zn Ga Ga Se Se Se Se Zn Ga Ga Se Se Se Se Zn Ga Ga Se Se Se Se Zn Ga Ga Se Se Se Se Zn Ga Ga Se Se", "substrate_atoms": 120, "positions_from_the_learned_potential_A": [[-3.0, 9.44, 7.08], [-1.41, 6.05, 6.67], [-2.4, 7.43, 8.02], [-5.0, 5.07, 8.07], [-4.07, 6.63, 9.26], [-0.7, 8.3, 9.41], [-3.29, 5.72, 11.26], [-1.61, 9.07, 11.42], [-0.04, 9.98, 12.61], [-2.48, 7.46, 12.65], [-0.91, 6.56, 13.84], [-4.26, 8.24, 13.99], [-1.84, 5.81, 15.86], [-3.52, 9.16, 16.01], [-2.61, 7.6, 17.2], [-0.1, 10.03, 17.24], [-0.98, 8.46, 18.42], [-4.35, 6.76, 18.58], [-1.74, 9.39, 20.42], [-3.5, 5.95, 20.59], [-5.05, 5.04, 21.84], [-2.52, 7.58, 21.69], [-4.14, 8.43, 22.86], [-0.69, 6.73, 23.01], [-8.04, 4.4, 7.08], [-1.41, 11.08, 6.67], [-2.4, 12.47, 8.02], [-5.0, 10.11, 8.07], [-4.07, 11.66, 9.26], [-5.73, 3.27, 9.41], [-3.29, 10.75, 11.26], [-6.64, 4.04, 11.42], [-5.08, 4.94, 12.61], [-2.48, 12.5, 12.65], [-0.91, 11.59, 13.84], [-4.26, 13.27, 13.99], [-1.84, 10.85, 15.86], [-3.52, 14.2, 16.01], [-2.61, 12.63, 17.2], [-5.13, 5.0, 17.24], [-6.03, 3.42, 18.44], [-4.37, 11.82, 18.58], [-6.85, 4.31, 20.45], [-3.44, 11.05, 20.57], [-4.97, 10.18, 21.82], [-2.71, 12.7, 21.85], [-4.1, 13.66, 23.21], [-0.75, 12.03, 22.81], [2.03, 4.4, 7.08], [-6.44, 6.05, 6.67], [-7.44, 7.43, 8.02], [-10.04, 5.07, 8.07], [-9.1, 6.63, 9.26], [-5.73, 8.3, 9.41], [-8.33, 5.72, 11.26], [-6.64, 9.07, 11.42], [-5.08, 9.98, 12.61], [-7.51, 7.46, 12.65], [-5.95, 6.56, 13.84], [0.77, 3.2, 13.99], [-6.87, 5.81, 15.86], [1.52, 4.12, 16.01], [-7.65, 7.6, 17.2], [-5.13, 10.03, 17.24], [-6.0, 8.45, 18.41], [0.67, 1.73, 18.58], [-6.75, 9.4, 20.38], [-8.55, 5.95, 20.56], [-0.0, 0.11, 21.91], [-7.65, 7.65, 21.62], [1.03, 3.58, 22.93], [-5.92, 6.86, 22.96], [2.03, 9.44, 7.08], [-6.44, 11.08, 6.67], [2.63, 7.43, 8.02], [0.03, 5.07, 8.07], [0.97, 6.63, 9.26], [-5.73, 13.34, 9.41], [1.74, 5.72, 11.26], [3.43, 9.07, 11.42], [-5.08, 15.01, 12.61], [2.56, 7.46, 12.65], [-5.95, 11.59, 13.84], [0.77, 8.24, 13.99], [-6.87, 10.85, 15.86], [1.52, 9.16, 16.01], [2.42, 7.6, 17.2], [4.94, 10.03, 17.24], [4.04, 8.48, 18.45], [0.7, 6.78, 18.56], [3.3, 9.45, 20.48], [1.68, 6.05, 20.51], [0.12, 5.06, 21.61], [2.46, 7.71, 21.77], [0.92, 8.5, 23.13], [-5.81, 12.01, 23.13], [-3.0, 4.4, 7.08], [-1.41, 1.01, 6.67], [-2.4, 2.39, 8.02], [0.03, 10.11, 8.07], [0.97, 11.66, 9.26], [-0.7, 3.27, 9.41], [1.74, 10.75, 11.26], [-1.61, 4.04, 11.42], [-0.04, 4.94, 12.61], [-2.48, 2.42, 12.65], [-0.91, 1.52, 13.84], [-4.26, 3.2, 13.99], [3.2, 10.85, 15.86], [-3.52, 4.12, 16.01], [-2.61, 2.56, 17.2], [-0.1, 5.0, 17.24], [-1.0, 3.42, 18.44], [0.7, 11.8, 18.61], [-1.79, 4.28, 20.47], [1.59, 11.07, 20.66], [0.03, 10.08, 21.82], [-2.63, 2.62, 21.96], [-4.16, 3.53, 23.2], [-0.71, 1.98, 23.24], [-5.49, 10.17, 43.73], [0.87, 3.79, 43.62], [-4.08, 10.47, 41.92], [-5.57, 5.99, 41.83], [-7.28, 9.54, 42.39], [-0.44, 1.23, 40.97], [-4.21, 12.72, 40.93], [-6.69, 7.71, 40.73], [2.1, 6.23, 40.72], [-8.62, 6.9, 39.47], [-6.07, 12.05, 39.49], [-2.32, 13.25, 39.49], [-5.44, 10.06, 38.22], [0.82, 3.9, 38.19], [3.46, 8.89, 38.07], [-8.01, 5.03, 38.04], [-3.56, 10.73, 36.78], [-6.06, 5.72, 36.78], [-7.33, 9.49, 36.79], [-0.4, 1.22, 35.53], [-4.22, 12.73, 35.5], [-6.61, 7.63, 35.38], [2.06, 6.29, 35.35], [-8.6, 6.95, 34.09], [-6.06, 12.02, 34.09], [-2.29, 13.26, 34.1], [-5.43, 10.03, 32.84], [0.82, 3.92, 32.81], [3.46, 8.89, 32.69], [-8.01, 5.03, 32.66], [-3.56, 10.73, 31.4], [-6.06, 5.72, 31.39], [-7.33, 9.49, 31.41], [-0.47, 1.19, 30.12], [-4.26, 12.74, 30.15], [-6.68, 7.6, 29.99], [2.01, 6.31, 29.95], [-8.71, 6.96, 28.72], [-6.14, 12.12, 28.71], [-2.31, 13.22, 28.83], [-5.53, 9.98, 27.71], [0.67, 3.82, 27.35], [3.47, 8.94, 27.16], [-8.03, 4.9, 27.33], [-3.61, 10.46, 26.5], [-6.06, 6.02, 26.72], [-7.39, 9.44, 26.21], [-7.02, 7.3, 25.05], [2.51, 6.16, 24.67], [-0.45, 7.65, 43.73], [-4.17, 6.31, 43.62], [0.96, 7.96, 41.92], [-0.53, 3.47, 41.83], [-2.24, 7.02, 42.39], [-5.48, 3.75, 40.97], [0.83, 10.2, 40.93], [-1.65, 5.2, 40.73], [-2.93, 8.75, 40.72], [-3.59, 4.38, 39.47], [-1.03, 9.53, 39.49], [2.72, 10.74, 39.49], [-0.4, 7.54, 38.22], [-4.22, 6.41, 38.19], [-1.58, 11.41, 38.07], [-2.97, 2.51, 38.04], [1.47, 8.21, 36.78], [-1.02, 3.2, 36.78], [-2.29, 6.97, 36.79], [-5.43, 3.74, 35.53], [0.82, 10.21, 35.5], [-1.58, 5.11, 35.38], [-2.97, 8.81, 35.35], [-3.56, 4.44, 34.09], [-1.02, 9.5, 34.09], [2.74, 10.74, 34.1], [-0.4, 7.51, 32.84], [-4.22, 6.43, 32.81], [-1.58, 11.41, 32.69], [-2.97, 2.51, 32.66], [1.47, 8.21, 31.4], [-1.02, 3.2, 31.39], [-2.29, 6.97, 31.41], [-5.41, 3.72, 30.15], [0.89, 10.25, 30.1], [-1.53, 5.11, 29.99], [-2.89, 8.85, 29.95], [-3.44, 4.24, 28.73], [-0.92, 9.57, 28.71], [2.72, 10.8, 28.59], [-0.29, 7.77, 27.23], [-4.01, 6.45, 27.68], [-1.59, 11.47, 27.26], [-3.0, 2.49, 27.12], [1.61, 8.17, 25.65], [-0.92, 2.85, 25.57], [-2.26, 7.04, 26.05], [-1.69, 5.29, 24.67], [-2.79, 9.1, 24.65]], "relaxed_positions_A": [[-3.0, 9.44, 7.08], [-1.41, 6.05, 6.67], [-2.4, 7.43, 8.02], [-5.0, 5.07, 8.07], [-4.07, 6.63, 9.26], [-0.7, 8.3, 9.41], [-3.29, 5.72, 11.26], [-1.61, 9.07, 11.42], [-0.04, 9.98, 12.61], [-2.48, 7.46, 12.65], [-0.91, 6.56, 13.84], [-4.26, 8.24, 13.99], [-1.84, 5.81, 15.86], [-3.52, 9.16, 16.01], [-2.61, 7.6, 17.2], [-0.1, 10.03, 17.24], [-0.99, 8.46, 18.43], [-4.35, 6.76, 18.59], [-1.72, 9.39, 20.43], [-3.5, 5.98, 20.61], [-5.04, 5.05, 21.87], [-2.52, 7.59, 21.74], [-4.13, 8.47, 22.89], [-0.67, 6.75, 23.02], [-8.04, 4.4, 7.08], [-1.41, 11.08, 6.67], [-2.4, 12.47, 8.02], [-5.0, 10.11, 8.07], [-4.07, 11.66, 9.26], [-5.73, 3.27, 9.41], [-3.29, 10.75, 11.26], [-6.64, 4.04, 11.42], [-5.08, 4.94, 12.61], [-2.48, 12.5, 12.65], [-0.91, 11.59, 13.84], [-4.26, 13.27, 13.99], [-1.84, 10.85, 15.86], [-3.52, 14.2, 16.01], [-2.61, 12.63, 17.2], [-5.13, 5.0, 17.24], [-6.03, 3.43, 18.45], [-4.36, 11.82, 18.58], [-6.83, 4.32, 20.47], [-3.42, 11.07, 20.6], [-4.97, 10.18, 21.83], [-2.67, 12.71, 21.88], [-4.05, 13.66, 23.24], [-0.7, 12.05, 22.83], [2.03, 4.4, 7.08], [-6.44, 6.05, 6.67], [-7.44, 7.43, 8.02], [-10.04, 5.07, 8.07], [-9.1, 6.63, 9.26], [-5.73, 8.3, 9.41], [-8.33, 5.72, 11.26], [-6.64, 9.07, 11.42], [-5.08, 9.98, 12.61], [-7.51, 7.46, 12.65], [-5.95, 6.56, 13.84], [0.77, 3.2, 13.99], [-6.87, 5.81, 15.86], [1.52, 4.12, 16.01], [-7.65, 7.6, 17.2], [-5.13, 10.03, 17.24], [-6.01, 8.46, 18.42], [0.67, 1.73, 18.59], [-6.76, 9.42, 20.39], [-8.54, 5.96, 20.59], [0.01, 0.1, 21.93], [-7.66, 7.66, 21.65], [1.03, 3.6, 22.96], [-5.91, 6.89, 22.97], [2.03, 9.44, 7.08], [-6.44, 11.08, 6.67], [2.63, 7.43, 8.02], [0.03, 5.07, 8.07], [0.97, 6.63, 9.26], [-5.73, 13.34, 9.41], [1.74, 5.72, 11.26], [3.43, 9.07, 11.42], [-5.08, 15.01, 12.61], [2.56, 7.46, 12.65], [-5.95, 11.59, 13.84], [0.77, 8.24, 13.99], [-6.87, 10.85, 15.86], [1.52, 9.16, 16.01], [2.42, 7.6, 17.2], [4.94, 10.03, 17.24], [4.03, 8.48, 18.46], [0.69, 6.79, 18.56], [3.31, 9.45, 20.48], [1.68, 6.1, 20.54], [0.12, 5.08, 21.62], [2.48, 7.73, 21.82], [0.93, 8.51, 23.16], [-5.77, 12.01, 23.14], [-3.0, 4.4, 7.08], [-1.41, 1.01, 6.67], [-2.4, 2.39, 8.02], [0.03, 10.11, 8.07], [0.97, 11.66, 9.26], [-0.7, 3.27, 9.41], [1.74, 10.75, 11.26], [-1.61, 4.04, 11.42], [-0.04, 4.94, 12.61], [-2.48, 2.42, 12.65], [-0.91, 1.52, 13.84], [-4.26, 3.2, 13.99], [3.2, 10.85, 15.86], [-3.52, 4.12, 16.01], [-2.61, 2.56, 17.2], [-0.1, 5.0, 17.24], [-1.01, 3.42, 18.44], [0.69, 11.8, 18.61], [-1.79, 4.3, 20.46], [1.6, 11.09, 20.67], [0.06, 10.09, 21.86], [-2.62, 2.64, 21.96], [-4.12, 3.56, 23.24], [-0.69, 1.99, 23.2], [-5.49, 10.17, 43.73], [0.87, 3.79, 43.63], [-4.08, 10.47, 41.93], [-5.57, 5.98, 41.84], [-7.28, 9.54, 42.4], [-0.44, 1.23, 40.97], [-4.21, 12.72, 40.93], [-6.69, 7.71, 40.73], [2.1, 6.23, 40.73], [-8.62, 6.9, 39.48], [-6.07, 12.05, 39.49], [-2.32, 13.25, 39.49], [-5.44, 10.06, 38.22], [0.82, 3.89, 38.2], [3.46, 8.89, 38.08], [-8.01, 5.03, 38.05], [-3.56, 10.73, 36.79], [-6.06, 5.72, 36.78], [-7.33, 9.48, 36.8], [-0.4, 1.22, 35.54], [-4.22, 12.73, 35.5], [-6.61, 7.63, 35.39], [2.06, 6.29, 35.36], [-8.6, 6.95, 34.1], [-6.06, 12.02, 34.09], [-2.29, 13.26, 34.11], [-5.44, 10.03, 32.84], [0.82, 3.92, 32.81], [3.46, 8.89, 32.69], [-8.01, 5.03, 32.67], [-3.56, 10.73, 31.4], [-6.06, 5.72, 31.4], [-7.33, 9.48, 31.41], [-0.47, 1.19, 30.15], [-4.27, 12.74, 30.18], [-6.67, 7.6, 30.01], [2.02, 6.31, 29.97], [-8.72, 6.96, 28.72], [-6.13, 12.13, 28.71], [-2.31, 13.22, 28.85], [-5.53, 9.98, 27.75], [0.68, 3.83, 27.4], [3.45, 8.94, 27.19], [-8.02, 4.91, 27.37], [-3.62, 10.43, 26.49], [-6.07, 6.04, 26.7], [-7.39, 9.44, 26.24], [-7.06, 7.31, 25.06], [2.55, 6.14, 24.7], [-0.46, 7.65, 43.73], [-4.17, 6.31, 43.63], [0.96, 7.95, 41.93], [-0.53, 3.47, 41.84], [-2.24, 7.02, 42.4], [-5.48, 3.75, 40.97], [0.83, 10.2, 40.93], [-1.66, 5.2, 40.73], [-2.94, 8.75, 40.73], [-3.59, 4.38, 39.48], [-1.03, 9.53, 39.49], [2.72, 10.74, 39.49], [-0.4, 7.54, 38.22], [-4.22, 6.41, 38.2], [-1.58, 11.41, 38.08], [-2.97, 2.51, 38.05], [1.47, 8.21, 36.79], [-1.02, 3.2, 36.78], [-2.29, 6.97, 36.8], [-5.44, 3.74, 35.54], [0.82, 10.21, 35.5], [-1.58, 5.11, 35.39], [-2.97, 8.81, 35.36], [-3.56, 4.44, 34.1], [-1.02, 9.5, 34.09], [2.74, 10.74, 34.11], [-0.4, 7.51, 32.84], [-4.22, 6.43, 32.81], [-1.58, 11.41, 32.69], [-2.97, 2.51, 32.67], [1.47, 8.21, 31.4], [-1.02, 3.2, 31.4], [-2.29, 6.97, 31.41], [-5.42, 3.72, 30.19], [0.89, 10.25, 30.13], [-1.54, 5.11, 30.01], [-2.88, 8.84, 29.97], [-3.46, 4.25, 28.73], [-0.91, 9.56, 28.71], [2.72, 10.79, 28.61], [-0.28, 7.77, 27.26], [-4.01, 6.45, 27.68], [-1.61, 11.46, 27.31], [-3.0, 2.48, 27.16], [1.6, 8.17, 25.59], [-0.9, 2.85, 25.58], [-2.25, 7.07, 26.05], [-1.65, 5.31, 24.72], [-2.73, 9.15, 24.65]], "largest_force_eV_per_A": 0.018}, "notes_on_the_results": {"warnings": ["ZnGa₂Se₄'s bare levels, and so the dipole, are those of its partly filled plane, and may be far from a real surface's. So may the line-up, where the crystals hardly bond."]}, "run_times": ["structure search with the learned potential PET-MAD and D3 (218 atoms): 424 s on 16 vCPUs (AMD EPYC).", "r²SCAN+rVV10 potentials and edges of a bulk crystal in our DFT code, 2 runs (7 to 24 atoms): 7 to 11 s each on 16 vCPUs (AMD EPYC).", "HSE06 band edges of a bulk crystal in our DFT code (24 atoms): 18 s on 60 vCPUs (AMD EPYC).", "HSE06 band edges of a bulk crystal in our DFT code (7 atoms): 11 s on 16 vCPUs (AMD EPYC).", "r²SCAN+rVV10 relaxation of a slab in our DFT code, 3 runs (98 to 218 atoms): 101 to 554 s each on 16 vCPUs (AMD EPYC).", "r²SCAN+rVV10 single point of a slab in our DFT code, 3 runs (98 to 218 atoms): 37 to 234 s each on 16 vCPUs (AMD EPYC, Intel Xeon)."]}